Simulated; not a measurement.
{"formula": "MoSe4Br", "space_group": "P-1", "property": "effective masses", "method": {"name": "r²SCAN+rVV10 without spin–orbit coupling or phonons, as the bare bands' conductivity masses, averaged over each edge's carriers at 300 K", "program": "The DFT code and BoltzTraP2 26.3.1", "known_error": "In our tests against HSE06 with spin–orbit coupling, r²SCAN's mean masses were 8% off for the electrons of 12 semiconductors and 13% off for the holes of nine, which were mostly too light."}, "notes": ["A carrier's mass is the harmonic mean over directions.", "The distance to the next band is the least at one k-point, among the states within 0.1 eV of the edge.", "Coordinates of k are in the reciprocal axes of the conventional cell.", "The remaining notes are on the crystal's structure and ground state.", "The gap in r²SCAN+rVV10 is typically 20 to 30% too narrow, by our tests."], "values": {"electron_mass_mₑ": 0.69, "electron_masses_by_direction_mₑ": {"at 6° from the normal to the ab plane": 0.35, "at 14° from b": 1.1, "at 5° from a": 1.7}, "electron_density_of_states_mass_mₑ": 1.3, "effective_density_of_conduction_states_at_300_K_per_cm3": 3.8e+19, "conduction_bottom_at": "near k = (−0.32, 0.55, 0.11)", "distance_to_the_next_conduction_band_eV": 0.43, "hole_mass_mₑ": 1.7, "hole_masses_by_direction_mₑ": {"at 13° from b": 1.1, "at 13° from [10−1]": 1.7, "at 22° from [101]": 3.3}, "hole_density_of_states_mass_mₑ": 2.2, "effective_density_of_valence_states_at_300_K_per_cm3": 8.3e+19, "valence_top_at": "near k = (0.03, 0.48, −0.43)", "distance_to_the_next_valence_band_eV": 0.21}, "structure": {"cell": {"a": 6.389, "b": 7.322, "c": 7.753, "alpha": 114.04, "beta": 104.48, "gamma": 100.16}, "sites": [["Mo", "2i", 0.2207, 0.0004, 0.499], ["Se", "2i", 0.0252, 0.8459, 0.6791], ["Se", "2i", 0.1255, 0.3289, 0.6955], ["Se", "2i", 0.3912, 0.8995, 0.2034], ["Se", "2i", 0.4614, 0.7554, 0.5397], ["Br", "2i", 0.2554, 0.3815, 0.0811]], "relaxed_in": "r²SCAN+rVV10", "starting_structure": "a guess, made by putting other elements into another crystal's structure, and relaxing or resizing it with learned potentials"}, "ground_state": {"method": "r²SCAN+rVV10", "program": "dft", "energy_above_hull_meV_per_atom": 0, "magnetic_order": "none"}, "run_times": {"this_property": ["r²SCAN+rVV10 single point with band energies, 5 runs (12 atoms, 36 k-points): from 12 s (bands at 280 k-points) to 32 s (bands at 320 k-points) on 16 vCPUs, summing to 97 s.", "r²SCAN+rVV10 single point with band energies (12 atoms, 36 k-points, bands at 2 k-points): 17 s on 4 vCPUs (Intel Xeon).", "BoltzTraP2, band interpolation and Boltzmann transport (12 atoms, 5 bands, 596 irreducible k-points): 6 s on 4 vCPUs (AMD EPYC).", "Together these used 27 vCPU-minutes."]}}